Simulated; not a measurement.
{"subject": "a clean grain boundary", "material": "NiAl (CsCl type)", "boundary": "Σ17 (334)[1-10] symmetric tilt boundary", "method": "Plane-wave PAW DFT in our DFT code, at 0 K, without vibrations or spin–orbit coupling. The cell is a periodic bicrystal of 100 atoms, with two equivalent boundaries about 13 Å apart. r²SCAN relaxed its atoms (to 0.01 eV/Å, from a shaken start in place of the program's test for saddles) and its third vector, with the other two held at r²SCAN's bulk lattice. The boundary's energy is the bicrystal's excess over the perfect crystal, on the same k-points in the plane. The work of separation is the energy to part one boundary into two faces in the same repeat, so it has no plastic work and no larger reconstruction. The faces are as the cut leaves them, and may keep part of the boundary. r²SCAN relaxed the faces on a coarser mesh, and their energy is on the bicrystal's. The values in PBEsol and RPBE are single points on r²SCAN's structures, scaled evenly to each method's own bulk volume. The bicrystal's mesh has 72 k-points, a Gaussian smearing of 0.15 eV is extrapolated to none, and the smooth cutoff's middle is 480 eV in r²SCAN, 450 eV in PBEsol and 450 eV in RPBE. The search for lower electronic states was on for these energies.", "search": "Potentials only proposed the structures. 1,007 trials, many with annealing, varied the grains' slide and the boundary's number of atoms, in repeats of up to 2 coincidence cells, at the crystal's own composition. Most ran on the learned potential NEP89, and the learned potential PET-MAD ranked the best. The first two searches, which were independent, ended on the same energy. r²SCAN relaxed 4 candidates, and this is the lowest that ended soundly, or the simplest within 0.003 J/m² plus 0.7% of it. The cut is the weakest that the potential found among 90 flat and wavy ones, with the two weakest compared in r²SCAN.", "lab_check": "Our energies of conducting compounds' boundaries have no lab check, as we found no usable measurement.", "our_tests": "These are of samples from all our crystals. Of 62 boundaries searched again, about three times as long and from other seeds, 4 fell by 3 to 5% in energy and no other by over 1%. In 30, grains 1.7 times as thick changed the energy by 1.3% on average (at most 6.5%), and the excess volume by 0.03 Å (10% of its mean). Relaxing 13 again, with no symmetry and the program's own tolerances and test for saddles, left 12 within 0.5%, while one grain of the other transformed. On six, VASP's r²SCAN was within 3% of our DFT code's in the work of separation, and in the energy within 4%, or 0.003 J/m² for a twin of 0.02.", "doubts": ["Its work of separation is an upper bound, as a larger repeat or a further search may find a weaker cut."], "geometry": {"relation": "The upper grain is the lower one turned by 180° about the boundary's normal.", "disorientation_deg": 61.9, "lower_grain's_directions": {"x": "[1-10]", "y": "[22-3]"}, "r²SCAN_lattice_constants_A": [2.864, 2.864, 2.864], "in_series": ["symmetric tilt about [1-10], at 93.4° (the tilt angle, which is 0° on (001))"]}, "boundary_energy_J_m2": {"r²SCAN": 1.107, "PBEsol": 1.02, "RPBE": 0.912}, "work_of_separation_J_m2": {"r²SCAN": 3.58, "PBEsol": 3.71, "RPBE": 2.91}, "agreement": "The methods agree on the sign of the boundary's energy, and span 18% of r²SCAN's value. The methods agree on the sign of the work of separation, and span 22% of r²SCAN's value.", "r²SCAN_form": {"about": "A bond joins unlike atoms within 3.1 Å, so any between like atoms go uncounted. An atom is disturbed if its nearest shells, of twelve or more atoms, lie, as a root mean square, over a tenth of the shortest bond from their places in either grain. A hole's radius is the distance from its middle to the nearest nucleus. Counts are for one boundary.", "excess_volume_A3_per_A2": 0.36, "repeat_in_coincidence_cells": 1, "repeat's_area_A2": 47.8, "the_boundary's_plane_is": "no mirror or glide plane", "disturbed_atoms_per_nm2": 43.9, "net_bonds_missing_per_nm2": 16.7, "bonds_cut_in_separation_per_nm2": 33.5, "shortest_distances_A": {"bicrystal": {"Al–Al": 2.66, "Al–Ni": 2.28, "Ni–Ni": 2.36}, "bulk": {"Al–Al": 2.86, "Al–Ni": 2.48, "Ni–Ni": 2.86}}, "roomiest_hole's_radius_A": {"bicrystal": 2.05, "bulk": 1.6}}, "r²SCAN_sites": {"about": "The 12 most disturbed of the boundary's unlike sites, and then the bulk's.", "columns": ["element", "height_over_the_boundary_A", "in_each_repeat", "bonds", "shortest_bond_A", "mean_bond_A", "voronoi_volume_A3"], "rows": [["Al", -0.68, 1, 7, 2.45, 2.5, 12.7], ["Ni", 0.57, 1, 6, 2.28, 2.46, 11.5], ["Al", -0.76, 1, 9, 2.44, 2.64, 14.3], ["Ni", 0.49, 1, 7, 2.3, 2.44, 11.3], ["Ni", -0.54, 1, 10, 2.47, 2.64, 13.2], ["Ni", -1.88, 1, 7, 2.31, 2.46, 11.5], ["Ni", 2.89, 1, 7, 2.31, 2.45, 11.4], ["Al", 1.62, 1, 9, 2.4, 2.55, 12.7], ["Ni", 0.53, 1, 6, 2.42, 2.6, 12.8], ["Al", 2.0, 1, 7, 2.46, 2.56, 14.0], ["Al", -0.2, 1, 6, 2.4, 2.45, 13.1], ["Al", 0.73, 1, 6, 2.41, 2.51, 12.8], ["Ni", "bulk", null, 8, 2.48, 2.48, 11.7], ["Al", "bulk", null, 8, 2.48, 2.48, 11.7]]}, "r²SCAN_other_forms": [{"repeat_in_coincidence_cells": 2, "boundary_energy_J_m2": 1.14, "excess_volume_A3_per_A2": 0.34}, {"repeat_in_coincidence_cells": 1, "boundary_energy_J_m2": 1.147, "excess_volume_A3_per_A2": 0.35}], "r²SCAN_structure": {"about": "The relaxed bicrystal, in Cartesian Å. One boundary lies at z = 12.64, and the other at about 0.", "cell": [[4.05, 0.0, 0.0], [0.0, 11.808, 0.0], [0.0, 0.0, 25.285]], "atoms": ["Ni 2.02 8.58 0.49", "Ni 0.00 5.18 0.53", "Ni 0.00 2.72 0.57", "Al 2.02 10.98 0.73", "Al 0.00 7.51 1.16", "Al 2.02 3.96 1.62", "Ni 0.00 9.99 1.74", "Al 0.00 0.72 2.00", "Ni 2.02 6.45 2.03", "Al 2.02 8.91 2.76", "Ni 0.00 3.08 2.89", "Al 0.00 5.47 3.07", "Ni 2.02 11.36 3.15", "Al 2.02 1.97 3.61", "Ni 0.00 7.89 3.67", "Ni 2.02 4.42 4.09", "Al 0.00 10.34 4.16", "Ni 0.00 0.94 4.58", "Al 2.02 6.83 4.60", "Ni 2.02 9.29 5.13", "Al 0.00 3.38 5.19", "Ni 0.00 5.79 5.57", "Al 2.02 11.72 5.63", "Ni 2.02 2.32 6.09", "Al 0.00 8.22 6.10", "Ni 0.00 10.66 6.59", "Al 2.02 4.78 6.60", "Al 0.00 1.27 7.09", "Ni 2.02 7.18 7.09", "Al 2.02 9.62 7.54", "Ni 0.00 3.72 7.57", "Al 0.00 6.14 8.08", "Ni 2.02 0.22 8.15", "Al 2.02 2.66 8.48", "Ni 0.00 8.58 8.54", "Al 0.00 11.02 9.12", "Ni 2.02 5.11 9.13", "Al 2.02 7.48 9.51", "Ni 0.00 1.63 9.57", "Ni 2.02 9.89 9.93", "Al 0.00 4.11 10.04", "Ni 0.00 6.48 10.59", "Al 2.02 0.53 10.61", "Ni 2.02 3.02 10.76", "Al 0.00 8.91 10.94", "Ni 2.02 7.82 11.87", "Al 2.02 5.37 11.88", "Al 0.00 2.19 11.96", "Ni 0.00 11.52 12.10", "Al 2.02 10.15 12.44", "Ni 2.02 3.22 13.13", "Ni 0.00 6.63 13.17", "Ni 0.00 9.09 13.21", "Al 2.02 0.83 13.37", "Al 0.00 4.29 13.80", "Al 2.02 7.84 14.27", "Ni 0.00 1.82 14.38", "Al 0.00 11.08 14.65", "Ni 2.02 5.36 14.68", "Al 2.02 2.89 15.40", "Ni 0.00 8.72 15.54", "Al 0.00 6.34 15.71", "Ni 2.02 0.45 15.79", "Al 2.02 9.84 16.26", "Ni 0.00 3.92 16.32", "Ni 2.02 7.39 16.73", "Al 0.00 1.47 16.80", "Ni 0.00 10.86 17.23", "Al 2.02 4.98 17.24", "Ni 2.02 2.52 17.77", "Al 0.00 8.42 17.83", "Ni 0.00 6.01 18.21", "Al 2.02 0.09 18.27", "Ni 2.02 9.49 18.73", "Al 0.00 3.59 18.74", "Ni 0.00 1.15 19.24", "Al 2.02 7.03 19.25", "Al 0.00 10.54 19.73", "Ni 2.02 4.62 19.74", "Al 2.02 2.19 20.19", "Ni 0.00 8.08 20.21", "Al 0.00 5.66 20.72", "Ni 2.02 11.59 20.79", "Al 2.02 9.15 21.12", "Ni 0.00 3.22 21.18", "Al 0.00 0.79 21.77", "Ni 2.02 6.70 21.77", "Al 2.02 4.32 22.15", "Ni 0.00 10.17 22.21", "Ni 2.02 1.92 22.58", "Al 0.00 7.70 22.69", "Ni 0.00 5.33 23.24", "Al 2.02 11.27 23.26", "Ni 2.02 8.79 23.40", "Al 0.00 2.90 23.58", "Ni 2.02 3.99 24.51", "Al 2.02 6.44 24.53", "Al 0.00 9.62 24.60", "Ni 0.00 0.29 24.74", "Al 2.02 1.66 25.08"]}, "run_times": ["search for the boundary's low forms, on the learned potential NEP89 (in LAMMPS) and the learned potential PET-MAD, 2 runs: 793 to 1,023 s each on 16 vCPUs (AMD EPYC, Intel Xeon).", "r²SCAN relaxation of the bulk, in our DFT code (2 atoms): 13 s on 16 vCPUs (AMD EPYC).", "r²SCAN relaxation of one form of the boundary, with single points of it and of the perfect crystal, in our DFT code, 3 runs (96 to 100 atoms): 195 to 317 s each on 16 vCPUs (AMD EPYC).", "r²SCAN relaxation of one form of the boundary, with single points of it and of the perfect crystal, in our DFT code (188 atoms): 658 s on 32 vCPUs (AMD EPYC).", "r²SCAN single points of the bicrystal and the perfect crystal, in our DFT code, 2 runs (100 to 188 atoms): 436 to 1,167 s each on 32 vCPUs (AMD EPYC, Intel Xeon).", "search for the weakest cut, on the learned potential PET-MAD (100 atoms): 56 s on 16 vCPUs (AMD EPYC).", "r²SCAN relaxation and single point of the cleaved cell, in our DFT code, 2 runs (100 atoms): 514 to 540 s each on 32 vCPUs (AMD EPYC).", "PBEsol relaxation of the bulk, in our DFT code (2 atoms): 12 s on 16 vCPUs (AMD EPYC).", "PBEsol single points of the bicrystal and the perfect crystal, in our DFT code (100 atoms): 346 s on 16 vCPUs (AMD EPYC).", "PBEsol single point of the cleaved cell, in our DFT code (100 atoms): 227 s on 32 vCPUs (AMD EPYC).", "RPBE relaxation of the bulk, in our DFT code (2 atoms): 17 s on 16 vCPUs (AMD EPYC).", "RPBE single points of the bicrystal and the perfect crystal, in our DFT code (100 atoms): 370 s on 16 vCPUs (Intel Xeon).", "RPBE single point of the cleaved cell, in our DFT code (100 atoms): 218 s on 32 vCPUs (AMD EPYC).", "r²SCAN single points of the bicrystal and the perfect crystal, in our DFT code (96 atoms): 1,324 s on 16 vCPUs (AMD EPYC)."]}